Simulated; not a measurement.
{"material": "P2₁/c Ag₂SiS₃(001) on P4₂/mnm Bi₂MgO₆(100)", "family": "junctions of semiconductors and insulators", "design": {"substrate": "Bi2MgO6", "film": "Ag2SiS3", "fit": 1}, "method": "One abrupt interface between two stoichiometric slabs in vacuum, at 0 K, with the film strained to the substrate. Indices are on the axes of each space group's standard setting. Each crystal was relaxed beforehand in r²SCAN+rVV10 in VASP. The learned potential PET-MAD ranked its faces and endings, and with D3 chose the arrangement, and but for magnetic metals and some other magnets set the film's thinning and inner displacements and each slab's far face, which DFT holds as they are. r²SCAN+rVV10 in our DFT code (PAW, 480 eV, dipole correction) relaxed up to 6 Å on each side of the interface, and the same atoms of each slab alone, for up to three pairs of endings. The values are those of the pair with the highest work of separation less the cost of its two cuts, which is the potential's less what the bare slabs gain in DFT. Band edges are those of the unstrained bulk crystals in HSE06, plus any spin–orbit shift from r²SCAN in VASP, lined up by the atoms' potentials in each slab's middle, and followed to the interface along any field there.", "check_against_measurements": {"summary": "The valence offsets were compared with published measurements on 103 pairs, whatever face was measured, and the conduction offsets on 40, many of them derived from measured gaps. They were 0.91 and 0.93 eV off (root mean square). Half of the valence offsets were within 0.38 eV, but 19 missed by over 1 eV, and the worst by 3.9 eV. Sorted afterwards, those with a face that is said to be made neutral by a partly filled plane, or with a warning of a field, did no better than predicting no change, and those with a gap of over 6 eV were about 1.2 eV off. The work and the dipole are unchecked. About a fifth of the library was added after this comparison: most of its magnets, ordered alloys and semimetals, every crystal of over 24 atoms, and those with Pr, Nd or a noble gas.", "properties": {"valence offset": {"bar": "missed, with a mean error in a change of 0.92 eV, against a bar of 0.35 and 1.76 for predicting no change", "least_change_taken_as_resolved": "0.95 eV"}, "conduction offset": {"bar": "missed, with a mean error in a change of 0.70 eV, against a bar of 0.35 and 1.42 for predicting no change", "least_change_taken_as_resolved": "0.95 eV"}}}, "warnings": ["Spin–orbit coupling may close or invert Bi₂MgO₆'s gap, which these edges don't allow for, so they may be out by a few tenths of an eV.", "Nothing tests how far the two crystals would react in time, or whether this interface could be grown. Other faces, endings or oxygen contents can give very different values."], "caution": "Some of these results are doubtful; see the notes after them.", "substrate": {"formula": "Bi2MgO6", "space_group": "P4_2/mnm", "lattice_lengths_A": [4.826, 4.826, 9.764], "face": "(100)", "cells_in_the_ending": 1, "outer_planes_before_relaxing": "O, O₂ at 0.5 Å, Bi₂Mg at 1.5 Å, O₃ at 2.4 Å (the cut goes through a plane of O₃, and leaves it partly filled, with O)", "on_the_relaxed_bare_face": "each element's outermost atom lies at a depth of 0.0 Å for O, 1.5 Å for Bi and 2.0 Å for Mg", "hse06_gap_eV": 1.07, "r2scan_rvv10_gap_without_spin_orbit_coupling_eV": 0.1, "spin_orbit_coupling_included": true, "bare_ionisation_energy_eV": 7.32, "bare_electron_affinity_eV": 6.25}, "film": {"formula": "Ag2SiS3", "space_group": "P2_1/c", "lattice_lengths_A": [6.587, 6.612, 13.043], "face": "(001)", "cells_in_the_ending": 1, "outer_planes_before_relaxing": "Ag, S₂ at 1.2 Å, Ag at 1.7 Å, Si₂S at 2.8 Å (the cut goes through a plane of Ag₂, and leaves it partly filled, with Ag)", "on_the_relaxed_bare_face": "each element's outermost atom lies at a depth of 0.0 Å for Ag, 0.0 Å for S and 1.8 Å for Si", "note": "The lattice lengths are the unstrained crystal's, and the bare levels the strained film's.", "hse06_gap_eV": 2.51, "r2scan_rvv10_gap_without_spin_orbit_coupling_eV": 1.82, "spin_orbit_coupling_included": true, "bare_ionisation_energy_eV": 6.18, "bare_electron_affinity_eV": 3.67}, "fit": "2 cells of Ag₂SiS₃(001) on 2 of Bi₂MgO₆(100), with [1-10] along [010], in 94.2 Å² and 276 atoms; the film is strained by +4.6% and +3.4% in the plane and −5.1% along its normal", "values": {"valence_offset_eV": 1.48, "conduction_offset_eV": 2.92, "work_of_separation_J_per_m2": 0.86, "shortest_distance_across_A": 1.59, "interface_dipole_eV": 0.34, "alignment": "a broken gap (type III), with the lower conduction edge in Bi₂MgO₆ and the higher valence edge in Ag₂SiS₃"}, "standard_errors": {"work_of_separation_J_per_m2": 0.01, "valence_offset_eV": 0.2, "conduction_offset_eV": 0.2, "interface_dipole_eV": 0.2}, "definitions": {"valence_offset_eV": "The film's valence edge less the substrate's.", "conduction_offset_eV": "The film's conduction edge less the substrate's.", "work_of_separation_J_per_m2": "The energy to part the interface into two relaxed slabs, with the film still strained.", "shortest_distance_across_A": "The shortest distance between an atom of the substrate and one of the film.", "interface_dipole_eV": "How far joining raises the film's levels against the substrate's, from where a common vacuum level puts them.", "standard_errors": "Rough allowances for tied endings, a field in a slab, charge in r²SCAN's bands or a semimetal's gap on the k-mesh. They aren't statistical, and leave out the method's own error."}, "search": ["the learned potential PET-MAD, with D3's dispersion, relaxed 96 placings of 4 pairs of endings, and has a work of separation of 0.87 J/m² for this one", "Bi₂MgO₆ ends, before relaxing and in one cell of its face, in O, O₂ at 0.5 Å, Bi₂Mg at 1.5 Å, O₃ at 2.4 Å (the cut goes through a plane of O₃, and leaves it partly filled, with O)", "Ag₂SiS₃ ends, before relaxing and in one cell of its face, in Ag, S₂ at 1.2 Å, Ag at 1.7 Å, Si₂S at 2.8 Å (the cut goes through a plane of Ag₂, and leaves it partly filled, with Ag)"], "other_endings": ["in the same DFT with Ag₂SiS₃ ending in Ag, S₂ at 1.1 Å, Ag at 1.6 Å, Si₂S at 2.8 Å (the cut goes through a plane of Ag₂, and leaves it partly filled, with Ag), which ranks 0.02 J/m² behind: valence offset +1.42 eV, conduction offset +2.86 eV, dipole +0.30 eV and work of separation 0.84 J/m², with a bare ionisation energy of 6.19 eV for Ag₂SiS₃ and S–O nearest across (its joined cell's furthest atom, of Ag, moved 1.28 Å; less sure, for a field in a slab, charge in r²SCAN's own bands, a rearranged joined cell and a rearranged bare slab)", "in the same DFT with Bi₂MgO₆ ending in O₃, Bi₂Mg at 1.0 Å, O₃ at 1.9 Å, O₃ at 2.4 Å, which ranks 0.31 J/m² behind: valence offset +1.19 eV, conduction offset +2.63 eV, dipole −1.59 eV and work of separation 0.66 J/m², with a bare ionisation energy of 8.96 eV for Bi₂MgO₆ and Ag–O nearest across (its joined cell's furthest atom, of Ag, moved 1.49 Å; less sure, for charge in r²SCAN's own bands and a rearranged joined cell)", "another pair of endings ties with the first, in this ranking or in the potential's alone, so its values could have come first"], "bonding": "shortest distance across 1.59 Å (S–O, the film's atom first); contacts within 1.17 times their covalent radii and 0.7 Å of both atoms' shortest: S–O 2.1 per nm² at 1.59–1.61 Å, Ag–O 4.2 per nm² at 2.11–2.27 Å", "structure": {"cell_A": [[9.652, 0.0, 0.0], [0.0, 9.764, 0.0], [0.0, 0.0, 60.48]], "symbols": "O O O Bi Bi Mg O O O O O O Bi Bi Mg O O O O O O Bi Bi Mg O O O O O O Bi Bi Mg O O O O O O Bi Bi Mg O O O O O O Bi Bi Mg O O O O O O Bi Bi Mg O O O O O O Bi Bi Mg O O O O O O Bi Bi Mg O O O O O O Bi Bi Mg O O O O O O Bi Bi Mg O O O O O O Bi Bi Mg O O O O O O Bi Bi Mg O O O O O O Bi Bi Mg O O O O O O Bi Bi Mg O O O O O O Bi Bi Mg O O O O O O Bi Bi Mg O O O O O O Bi Bi Mg O O O O O O Bi Bi Mg O O O O O O Bi Bi Mg O O O Ag S S Ag S Si Si S Ag S S Ag Ag S S Ag S Si Si S Ag S S Ag Ag S S Ag S Si Si S Ag S S Ag Ag S S Ag S Si Si S Ag S S Ag Ag S S Ag S Si Si S Ag S S Ag Ag S S Ag S Si Si S Ag S S Ag Ag S S Ag S Si Si S Ag S S Ag Ag S S Ag S Si Si S Ag S S Ag", "substrate_atoms": 180, "positions_from_the_learned_potential_A": [[0.42, 8.37, 7.15], [4.3, 9.17, 7.52], [2.98, 6.19, 7.72], [2.46, 1.63, 8.7], [2.43, 7.95, 8.58], [2.33, 4.99, 9.11], [1.44, 3.27, 9.49], [1.4, 6.55, 9.76], [1.54, 9.76, 9.57], [3.93, 4.83, 10.21], [3.86, 8.11, 10.17], [3.96, 1.64, 10.14], [9.61, 6.55, 11.21], [0.04, 3.24, 11.19], [0.01, 9.74, 11.1], [0.98, 1.6, 12.02], [0.89, 8.17, 12.12], [1.0, 4.88, 12.06], [3.35, 0.0, 12.59], [3.3, 6.48, 12.64], [3.34, 3.26, 12.62], [2.41, 1.63, 13.59], [2.41, 8.14, 13.59], [2.41, 4.88, 13.59], [1.49, 3.27, 14.51], [1.49, 6.49, 14.51], [1.46, 0.0, 14.54], [3.87, 4.88, 15.05], [3.9, 8.15, 15.07], [3.9, 1.61, 15.07], [0.0, 6.51, 16.0], [0.0, 3.25, 16.0], [0.0, 0.0, 16.0], [0.93, 1.61, 16.93], [0.93, 8.15, 16.93], [0.95, 4.88, 16.95], [3.37, 0.0, 17.46], [3.34, 6.49, 17.49], [3.34, 3.27, 17.49], [2.41, 1.63, 18.41], [2.41, 8.14, 18.41], [2.41, 4.88, 18.41], [1.49, 3.27, 19.34], [1.49, 6.49, 19.34], [1.46, 0.0, 19.37], [3.87, 4.88, 19.87], [3.9, 8.15, 19.9], [3.9, 1.61, 19.9], [0.0, 6.51, 20.83], [0.0, 3.25, 20.83], [0.0, 0.0, 20.83], [0.93, 1.61, 21.75], [0.93, 8.15, 21.75], [0.95, 4.88, 21.78], [3.37, 0.0, 22.28], [3.34, 6.49, 22.31], [3.34, 3.27, 22.31], [2.41, 1.63, 23.24], [2.41, 8.14, 23.24], [2.41, 4.88, 23.24], [1.49, 3.27, 24.17], [1.49, 6.49, 24.17], [1.46, 0.0, 24.19], [3.87, 4.88, 24.7], [3.9, 8.15, 24.73], [3.9, 1.61, 24.73], [0.0, 6.51, 25.65], [0.0, 3.25, 25.65], [0.0, 0.0, 25.65], [0.93, 1.6, 26.55], [0.95, 8.14, 26.6], [0.96, 4.88, 26.62], [3.46, 0.01, 27.22], [3.4, 6.47, 27.22], [3.36, 3.28, 27.17], [2.38, 1.65, 28.01], [2.44, 8.11, 28.06], [2.43, 4.86, 28.14], [1.34, 3.23, 28.94], [1.48, 6.47, 29.02], [1.43, 9.75, 28.95], [3.84, 4.81, 29.78], [3.72, 8.2, 29.71], [3.62, 1.72, 29.68], [0.08, 6.43, 30.57], [0.04, 3.1, 30.56], [9.52, 0.08, 30.06], [0.67, 1.32, 31.41], [1.02, 4.6, 31.57], [3.33, 2.88, 32.27], [5.24, 8.37, 7.15], [9.12, 9.17, 7.52], [7.81, 6.19, 7.72], [7.28, 1.63, 8.7], [7.26, 7.95, 8.58], [7.15, 4.99, 9.11], [6.26, 3.27, 9.49], [6.23, 6.55, 9.76], [6.37, 9.76, 9.57], [8.75, 4.83, 10.21], [8.69, 8.11, 10.17], [8.79, 1.64, 10.14], [4.79, 6.55, 11.21], [4.86, 3.24, 11.19], [4.83, 9.74, 11.1], [5.8, 1.6, 12.02], [5.72, 8.17, 12.12], [5.82, 4.88, 12.06], [8.18, 0.0, 12.59], [8.13, 6.48, 12.64], [8.16, 3.26, 12.62], [7.24, 1.63, 13.59], [7.24, 8.14, 13.59], [7.24, 4.88, 13.59], [6.31, 3.27, 14.51], [6.31, 6.49, 14.51], [6.28, 0.0, 14.54], [8.7, 4.88, 15.05], [8.73, 8.15, 15.07], [8.73, 1.61, 15.07], [4.83, 6.51, 16.0], [4.83, 3.25, 16.0], [4.83, 0.0, 16.0], [5.75, 1.61, 16.93], [5.75, 8.15, 16.93], [5.78, 4.88, 16.95], [8.19, 0.0, 17.46], [8.17, 6.49, 17.49], [8.17, 3.27, 17.49], [7.24, 1.63, 18.41], [7.24, 8.14, 18.41], [7.24, 4.88, 18.41], [6.31, 3.27, 19.34], [6.31, 6.49, 19.34], [6.28, 0.0, 19.37], [8.7, 4.88, 19.87], [8.73, 8.15, 19.9], [8.73, 1.61, 19.9], [4.83, 6.51, 20.83], [4.83, 3.25, 20.83], [4.83, 0.0, 20.83], [5.75, 1.61, 21.75], [5.75, 8.15, 21.75], [5.78, 4.88, 21.78], [8.19, 0.0, 22.28], [8.17, 6.49, 22.31], [8.17, 3.27, 22.31], [7.24, 1.63, 23.24], [7.24, 8.14, 23.24], [7.24, 4.88, 23.24], [6.31, 3.27, 24.17], [6.31, 6.49, 24.17], [6.28, 0.0, 24.19], [8.7, 4.88, 24.7], [8.73, 8.15, 24.73], [8.73, 1.61, 24.73], [4.83, 6.51, 25.65], [4.83, 3.25, 25.65], [4.83, 0.0, 25.65], [5.74, 1.6, 26.56], [5.78, 8.13, 26.6], [5.78, 4.88, 26.63], [8.27, 0.0, 27.21], [8.22, 6.45, 27.23], [8.19, 3.27, 27.19], [7.2, 1.64, 28.01], [7.26, 8.09, 28.08], [7.23, 4.86, 28.16], [6.2, 3.23, 28.98], [6.29, 6.49, 29.09], [6.27, 9.73, 28.96], [8.62, 4.79, 29.78], [8.59, 8.16, 29.7], [8.42, 1.65, 29.7], [4.84, 6.47, 30.62], [4.91, 3.16, 30.63], [4.68, 0.12, 30.01], [5.47, 1.32, 31.41], [5.76, 4.68, 31.75], [8.17, 2.95, 32.36], [8.57, 1.65, 53.31], [6.18, 1.74, 53.33], [1.31, 1.55, 53.23], [1.17, 8.96, 52.69], [4.51, 9.03, 51.54], [6.16, 0.7, 51.49], [1.29, 2.68, 51.43], [2.91, 4.09, 51.39], [2.35, 9.04, 50.01], [6.05, 1.91, 49.77], [1.19, 1.5, 49.68], [3.71, 1.83, 48.68], [3.61, 6.6, 48.69], [3.92, 9.12, 47.71], [3.44, 4.23, 47.62], [1.27, 2.97, 47.13], [6.11, 2.4, 46.15], [2.74, 8.9, 45.99], [4.64, 3.99, 45.92], [1.27, 0.73, 45.75], [6.12, 0.14, 44.77], [3.95, 8.66, 44.29], [3.46, 3.76, 44.19], [8.6, 1.4, 43.23], [3.66, 1.3, 43.23], [6.16, 1.6, 42.24], [1.32, 1.13, 42.14], [4.95, 3.8, 41.67], [4.32, 8.69, 40.69], [5.92, 0.41, 40.52], [1.1, 2.35, 40.45], [2.7, 3.83, 40.28], [2.09, 8.72, 39.29], [5.7, 1.63, 38.82], [0.86, 1.15, 38.73], [3.36, 1.47, 37.74], [3.25, 6.24, 37.74], [3.58, 8.74, 36.83], [3.21, 3.91, 36.75], [1.09, 2.63, 36.18], [5.84, 2.09, 35.04], [2.45, 8.65, 35.07], [4.47, 3.75, 35.07], [0.94, 0.44, 34.8], [7.3, 0.71, 32.36], [3.73, 8.59, 33.41], [2.94, 3.64, 33.61], [2.59, 0.64, 32.21], [3.75, 6.53, 53.31], [1.36, 6.62, 53.33], [6.14, 6.43, 53.23], [6.0, 4.08, 52.69], [9.34, 4.15, 51.54], [1.33, 5.58, 51.49], [6.11, 7.56, 51.43], [7.74, 8.98, 51.39], [7.17, 4.16, 50.01], [1.22, 6.79, 49.77], [6.02, 6.38, 49.68], [8.54, 6.71, 48.68], [8.43, 1.72, 48.69], [8.75, 4.24, 47.71], [8.26, 9.11, 47.62], [6.1, 7.86, 47.13], [1.28, 7.28, 46.15], [7.57, 4.01, 45.99], [9.47, 8.87, 45.92], [6.1, 5.61, 45.75], [1.29, 5.02, 44.77], [8.77, 3.77, 44.29], [8.29, 8.64, 44.19], [3.77, 6.28, 43.23], [8.49, 6.18, 43.23], [1.33, 6.49, 42.24], [6.15, 6.01, 42.14], [0.12, 8.68, 41.67], [9.15, 3.81, 40.69], [1.09, 5.29, 40.52], [5.93, 7.23, 40.45], [7.52, 8.71, 40.28], [6.91, 3.84, 39.29], [0.87, 6.51, 38.82], [5.69, 6.03, 38.73], [8.18, 6.35, 37.74], [8.08, 1.36, 37.74], [8.56, 3.84, 36.89], [7.76, 8.75, 36.5], [5.75, 8.83, 34.93], [0.95, 7.03, 35.27], [7.29, 3.67, 35.23], [9.12, 8.6, 34.91], [5.94, 5.35, 35.1], [0.76, 5.3, 33.63], [8.81, 3.28, 33.8], [8.16, 8.32, 33.05], [7.22, 6.0, 32.79]], "relaxed_positions_A": [[0.42, 8.37, 7.15], [4.3, 9.17, 7.52], [2.98, 6.19, 7.72], [2.46, 1.63, 8.7], [2.43, 7.95, 8.58], [2.33, 4.99, 9.11], [1.44, 3.27, 9.49], [1.4, 6.55, 9.76], [1.54, 9.76, 9.57], [3.93, 4.83, 10.21], [3.86, 8.11, 10.17], [3.96, 1.64, 10.14], [9.61, 6.55, 11.21], [0.04, 3.24, 11.19], [0.01, 9.74, 11.1], [0.98, 1.6, 12.02], [0.89, 8.17, 12.12], [1.0, 4.88, 12.06], [3.35, 0.0, 12.59], [3.3, 6.48, 12.64], [3.34, 3.26, 12.62], [2.41, 1.63, 13.59], [2.41, 8.14, 13.59], [2.41, 4.88, 13.59], [1.49, 3.27, 14.51], [1.49, 6.49, 14.51], [1.46, 0.0, 14.54], [3.87, 4.88, 15.05], [3.9, 8.15, 15.07], [3.9, 1.61, 15.07], [0.0, 6.51, 16.0], [0.0, 3.25, 16.0], [0.0, 0.0, 16.0], [0.93, 1.61, 16.93], [0.93, 8.15, 16.93], [0.95, 4.88, 16.95], [3.37, 0.0, 17.46], [3.34, 6.49, 17.49], [3.34, 3.27, 17.49], [2.41, 1.63, 18.41], [2.41, 8.14, 18.41], [2.41, 4.88, 18.41], [1.49, 3.27, 19.34], [1.49, 6.49, 19.34], [1.46, 0.0, 19.37], [3.87, 4.88, 19.87], [3.9, 8.15, 19.9], [3.9, 1.61, 19.9], [0.0, 6.51, 20.83], [0.0, 3.25, 20.83], [0.0, 0.0, 20.83], [0.93, 1.61, 21.75], [0.93, 8.15, 21.75], [0.95, 4.88, 21.78], [3.37, 0.0, 22.28], [3.34, 6.49, 22.31], [3.34, 3.27, 22.31], [2.41, 1.63, 23.24], [2.41, 8.14, 23.24], [2.41, 4.88, 23.24], [1.49, 3.27, 24.17], [1.49, 6.49, 24.17], [1.46, 0.0, 24.19], [3.87, 4.88, 24.7], [3.9, 8.15, 24.73], [3.9, 1.61, 24.73], [0.0, 6.51, 25.65], [0.0, 3.25, 25.65], [0.0, 0.0, 25.65], [0.93, 1.6, 26.55], [0.95, 8.14, 26.58], [0.96, 4.88, 26.61], [3.43, 0.02, 27.18], [3.4, 6.48, 27.2], [3.35, 3.28, 27.15], [2.38, 1.66, 28.02], [2.44, 8.12, 28.06], [2.45, 4.86, 28.14], [1.36, 3.24, 28.93], [1.5, 6.47, 29.0], [1.42, 9.74, 28.96], [3.86, 4.84, 29.77], [3.74, 8.2, 29.68], [3.67, 1.72, 29.63], [0.1, 6.42, 30.55], [0.05, 3.1, 30.57], [9.53, 0.07, 30.12], [0.73, 1.34, 31.4], [1.02, 4.63, 31.54], [3.36, 2.87, 32.23], [5.24, 8.37, 7.15], [9.12, 9.17, 7.52], [7.81, 6.19, 7.72], [7.28, 1.63, 8.7], [7.26, 7.95, 8.58], [7.15, 4.99, 9.11], [6.26, 3.27, 9.49], [6.23, 6.55, 9.76], [6.37, 9.76, 9.57], [8.75, 4.83, 10.21], [8.69, 8.11, 10.17], [8.79, 1.64, 10.14], [4.79, 6.55, 11.21], [4.86, 3.24, 11.19], [4.83, 9.74, 11.1], [5.8, 1.6, 12.02], [5.72, 8.17, 12.12], [5.82, 4.88, 12.06], [8.18, 0.0, 12.59], [8.13, 6.48, 12.64], [8.16, 3.26, 12.62], [7.24, 1.63, 13.59], [7.24, 8.14, 13.59], [7.24, 4.88, 13.59], [6.31, 3.27, 14.51], [6.31, 6.49, 14.51], [6.28, 0.0, 14.54], [8.7, 4.88, 15.05], [8.73, 8.15, 15.07], [8.73, 1.61, 15.07], [4.83, 6.51, 16.0], [4.83, 3.25, 16.0], [4.83, 0.0, 16.0], [5.75, 1.61, 16.93], [5.75, 8.15, 16.93], [5.78, 4.88, 16.95], [8.19, 0.0, 17.46], [8.17, 6.49, 17.49], [8.17, 3.27, 17.49], [7.24, 1.63, 18.41], [7.24, 8.14, 18.41], [7.24, 4.88, 18.41], [6.31, 3.27, 19.34], [6.31, 6.49, 19.34], [6.28, 0.0, 19.37], [8.7, 4.88, 19.87], [8.73, 8.15, 19.9], [8.73, 1.61, 19.9], [4.83, 6.51, 20.83], [4.83, 3.25, 20.83], [4.83, 0.0, 20.83], [5.75, 1.61, 21.75], [5.75, 8.15, 21.75], [5.78, 4.88, 21.78], [8.19, 0.0, 22.28], [8.17, 6.49, 22.31], [8.17, 3.27, 22.31], [7.24, 1.63, 23.24], [7.24, 8.14, 23.24], [7.24, 4.88, 23.24], [6.31, 3.27, 24.17], [6.31, 6.49, 24.17], [6.28, 0.0, 24.19], [8.7, 4.88, 24.7], [8.73, 8.15, 24.73], [8.73, 1.61, 24.73], [4.83, 6.51, 25.65], [4.83, 3.25, 25.65], [4.83, 0.0, 25.65], [5.75, 1.6, 26.55], [5.78, 8.14, 26.59], [5.79, 4.88, 26.62], [8.24, 0.01, 27.17], [8.22, 6.46, 27.2], [8.18, 3.28, 27.16], [7.2, 1.64, 28.02], [7.27, 8.1, 28.07], [7.24, 4.86, 28.15], [6.21, 3.23, 28.97], [6.31, 6.5, 29.07], [6.26, 9.74, 28.95], [8.64, 4.8, 29.76], [8.6, 8.16, 29.67], [8.48, 1.65, 29.64], [4.87, 6.47, 30.61], [4.93, 3.17, 30.65], [4.69, 0.12, 30.04], [5.52, 1.33, 31.38], [5.84, 4.74, 31.68], [8.14, 2.92, 32.28], [8.55, 1.64, 53.31], [6.16, 1.73, 53.33], [1.28, 1.54, 53.23], [1.15, 8.95, 52.69], [4.49, 9.02, 51.54], [6.13, 0.68, 51.49], [1.26, 2.67, 51.44], [2.89, 4.08, 51.39], [2.32, 9.03, 50.01], [6.03, 1.9, 49.78], [1.17, 1.49, 49.69], [3.69, 1.82, 48.68], [3.58, 6.59, 48.69], [3.9, 9.11, 47.71], [3.41, 4.22, 47.62], [1.24, 2.96, 47.13], [6.09, 2.38, 46.16], [2.72, 8.88, 45.99], [4.61, 3.98, 45.92], [1.25, 0.71, 45.75], [6.09, 0.13, 44.77], [3.92, 8.64, 44.29], [3.44, 3.75, 44.19], [8.57, 1.39, 43.23], [3.64, 1.28, 43.23], [6.13, 1.59, 42.24], [1.3, 1.11, 42.14], [4.93, 3.79, 41.67], [4.3, 8.68, 40.69], [5.89, 0.4, 40.52], [1.08, 2.34, 40.45], [2.67, 3.81, 40.28], [2.06, 8.71, 39.29], [5.67, 1.62, 38.83], [0.84, 1.14, 38.73], [3.33, 1.45, 37.74], [3.23, 6.23, 37.75], [3.6, 8.74, 36.84], [3.18, 3.9, 36.74], [1.03, 2.65, 36.25], [5.79, 2.07, 35.01], [2.46, 8.65, 35.09], [4.41, 3.72, 35.06], [0.95, 0.45, 34.84], [7.13, 0.56, 32.52], [3.72, 8.56, 33.4], [2.94, 3.68, 33.54], [2.57, 0.58, 32.21], [3.72, 6.52, 53.31], [1.33, 6.61, 53.33], [6.11, 6.42, 53.23], [5.97, 4.06, 52.69], [9.31, 4.14, 51.54], [1.3, 5.57, 51.49], [6.09, 7.55, 51.44], [7.71, 8.96, 51.39], [7.15, 4.15, 50.01], [1.2, 6.78, 49.78], [5.99, 6.37, 49.69], [8.51, 6.7, 48.68], [8.41, 1.71, 48.69], [8.73, 4.23, 47.71], [8.24, 9.1, 47.62], [6.07, 7.84, 47.13], [1.26, 7.26, 46.16], [7.54, 4.0, 45.99], [9.44, 8.86, 45.92], [6.07, 5.59, 45.75], [1.27, 5.01, 44.77], [8.75, 3.76, 44.29], [8.26, 8.63, 44.19], [3.75, 6.27, 43.23], [8.47, 6.16, 43.23], [1.31, 6.47, 42.24], [6.12, 6.0, 42.14], [0.1, 8.67, 41.67], [9.13, 3.8, 40.69], [1.07, 5.28, 40.52], [5.91, 7.22, 40.45], [7.5, 8.7, 40.28], [6.89, 3.83, 39.29], [0.85, 6.5, 38.83], [5.66, 6.02, 38.73], [8.16, 6.34, 37.74], [8.05, 1.35, 37.75], [8.49, 3.83, 36.85], [7.74, 8.73, 36.46], [5.71, 8.89, 34.98], [0.97, 7.03, 35.3], [7.24, 3.65, 35.18], [9.14, 8.59, 34.91], [5.89, 5.33, 35.09], [0.74, 5.21, 33.72], [8.75, 3.26, 33.73], [8.31, 8.3, 32.98], [7.22, 6.04, 32.86]], "largest_force_eV_per_A": 0.024}, "notes_on_the_results": {"warnings": ["The slab of Bi₂MgO₆ carries a field, by which its levels are put 0.14 eV lower at the interface than in its middle. The values are less sure for that.", "Bi₂MgO₆'s bare levels, and so the dipole, are those of its partly filled plane, and may be far from a real surface's. So may the line-up, where the crystals hardly bond.", "Ag₂SiS₃'s bare levels, and so the dipole, are those of its partly filled plane, and may be far from a real surface's. So may the line-up, where the crystals hardly bond.", "In r²SCAN's narrower gaps the two crystals' bands overlap, so charge that passes between them may make the offsets too small.", "The joined cell has rearranged, moving an atom of Ag in Ag₂SiS₃ by 2.1 Å, and another search could end elsewhere.", "Alone, the slab of Bi₂MgO₆ has rearranged, moving an atom of O by 3.2 Å. Its bare levels are that slab's, and the work is measured against it."]}, "run_times": ["structure search with the learned potential PET-MAD and D3 (276 atoms): 1,269 s on 16 vCPUs (AMD EPYC).", "r²SCAN+rVV10 potentials and edges of a bulk crystal in our DFT code, 2 runs (18 to 24 atoms): 6 to 13 s each on 16 vCPUs (AMD EPYC).", "HSE06 band edges of a bulk crystal in our DFT code (18 atoms): 12 s on 16 vCPUs (AMD EPYC).", "HSE06 band edges of a bulk crystal in our DFT code (24 atoms): 30 s on 60 vCPUs (AMD EPYC).", "r²SCAN+rVV10 relaxation of a slab in our DFT code, 8 runs (96 to 276 atoms): 108 to 1,879 s each on 16 vCPUs (AMD EPYC, Intel Xeon).", "r²SCAN+rVV10 single point of a slab in our DFT code, 7 runs (96 to 276 atoms): 43 to 585 s each on 16 vCPUs (AMD EPYC, Intel Xeon)."]}